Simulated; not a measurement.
{"formula": "La3AuSnS7", "space_group": "P6_3", "property": "elastic stiffness", "method": {"name": "r²SCAN, from the stresses under strains of about 1% with the atoms relaxed, at 0 K", "program": "dft", "known_error": "In our tests of r²SCAN on semiconductors and insulators without moments, the bulk modulus was typically 6% from the measured one (167 crystals), and the shear modulus 4%, mostly too high (57)."}, "notes": ["The constants are the independent ones, in Voigt's notation, with x along a and y in the plane of a and b.", "The first three moduli are a polycrystal's, as Hill's means of Reuss's and Voigt's bounds, and they give the sound speeds and the Debye temperature. The hydrostatic bulk modulus is a single crystal's, in the limit of zero pressure. The minimum conductivity is Cahill's estimate of what vibrations alone would carry in the same solid fully disordered, at high temperature, and isn't the crystal's.", "An elastically stable crystal can still have unstable vibrations.", "The values leave out spin–orbit coupling.", "The remaining notes are on the crystal's structure and ground state.", "The gap in r²SCAN is typically 20 to 30% too narrow, by our tests."], "values": {"bulk_modulus_GPa": 62.2, "shear_modulus_GPa": 30.8, "young_modulus_GPa": 79.3, "poisson_ratio": 0.29, "elastically_stable": true, "elastic_constants_GPa": {"C11": 108, "C12": 36.9, "C13": 46.8, "C33": 83.7, "C44": 32.4}, "density_g_per_cm3": 5.51, "hydrostatic_bulk_modulus_GPa": 62.0, "bulk_modulus_bounds_GPa": [62.0, 62.4], "shear_modulus_bounds_GPa": [30.1, 31.4], "universal_anisotropy_index": 0.22, "bulk_over_shear_modulus": 2.02, "young_moduli_along_x_y_z_GPa": [80.7, 80.7, 53.5], "linear_compressibilities_along_x_y_z_per_TPa": [4.75, 4.75, 6.64], "longitudinal_sound_speed_km_per_s": 4.33, "transverse_sound_speed_km_per_s": 2.36, "mean_sound_speed_km_per_s": 2.64, "debye_temperature_K": 272, "minimum_lattice_thermal_conductivity_W_per_m_K": 0.61}, "structure": {"cell": {"a": 10.453, "c": 6.091}, "sites": [["La", "6c", 0.1312, 0.3579, 0], ["Au", "2a", 0, 0, 0.0366], ["Sn", "2b", "1/3", "2/3", 0.4216], ["S", "2b", "1/3", "2/3", 0.8089], ["S", "6c", 0.0947, 0.5776, 0.2548], ["S", "6c", 0.0996, 0.2656, 0.523]], "relaxed_in": "r²SCAN", "starting_structure": "a guess, made by putting other elements into another crystal's structure, and relaxing or resizing it with learned potentials"}, "ground_state": {"method": "r²SCAN", "program": "dft", "energy_above_hull_meV_per_atom": 0, "magnetic_order": "none"}, "run_times": {"this_property": ["r²SCAN relaxation in a fixed cell for the elastic constants, 5 runs (24 atoms, 45 k-points): from 20 s (3 steps) to 77 s (5 steps) on 16 vCPUs (AMD EPYC), summing to 3.6 min."]}}